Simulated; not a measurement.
{"property": "wetting of a surface by a metal: the energies of its first pseudomorphic layers", "metal": "Rh", "substrate": "bare TiC(100)", "series": ["Whole layers on bare TiC(100), by the metal", "Whole layers of Rh, by the substrate"], "slab": "The slab was cut from the bulk crystal, with 4 atomic layers. The lowest 2 are held at the bulk's places. Its cell has 8 atoms. ", "method": "Plane-wave PAW DFT, with a dipole correction, a 16×16 k-mesh shifted off Γ and 0.15 eV of Gaussian smearing, from which the energies are extrapolated to none. r²SCAN+rVV10 (cutoff 450 eV) chose the structures. PBEsol (420 eV), rev-vdW-DF2 (420 eV) and RPBE (420 eV) relaxed those again wherever they give a value, with no wider search. All are on r²SCAN+rVV10's lattice. In the DFT code each final energy had a search for lower electronic states with collinear spins, which doesn't try every magnetic order. There is no spin–orbit, zero-point or thermal term, and no vibrations were calculated. The free atom is in each method's lowest state, which needn't be the real atom's.", "search": "Each layer has one atom in the face's smallest cell. It was relaxed from several symmetric places on each of the lowest stacks so far. Each method then relaxed the best again from a shifted start with no symmetry, while the other places may be saddles. The face's smallest cell allows nothing with a longer period, such as a slightly denser or looser layer, a dislocation, a ripple, or an alloy or antiferromagnetic order within a layer, any of which could lie lower. The clean face is unreconstructed too, which favours wetting where the real one reconstructs.", "definitions": "A layer's energy is the best stack's with it less the best without it, for each atom, over the unstrained bulk metal. If the first is negative, a whole layer is lower than large islands on this bare surface, so the metal wets it in equilibrium. If it's positive, this pseudomorphic layer alone doesn't wet.", "known_errors": "This method missed our own mark against measurements. In r²SCAN+rVV10 the first layer's sign gave the observed growth in 29 of 35 pairs, and wrongly said 'wets' in 1 and 'does not wet' in 5, while guessing that metals alone are wetted gets 29. Most of the latter misses are cobalt's. Real growth needn't be in equilibrium, and no nitride or carbide was among those pairs. On twelve of their own faces, metals' layers, which should be zero, were within 0.04 eV of it (about 1% of their cohesive energies). The smallest cell can hold a layer that isn't stable. ", "layers'_energies_over_the_bulk_metal_eV": {"layer 1": {"r²SCAN+rVV10": 0.53, "PBEsol": 0.51, "rev-vdW-DF2": 0.43, "RPBE": 0.34}, "layer 2": {"r²SCAN+rVV10": 0.28, "PBEsol": 0.42, "rev-vdW-DF2": 0.39, "RPBE": 0.32}, "layer 3": {"r²SCAN+rVV10": 0.23, "PBEsol": 0.08, "rev-vdW-DF2": 0.11, "RPBE": 0.16}}, "agreement_on_the_sign": {"layer 1": "all 4 methods agree", "layer 2": "all 4 methods agree", "layer 3": "all 4 methods agree"}, "first_layer's_change_of_the_surface_energy_J_per_m2": {"r²SCAN+rVV10": 0.92, "PBEsol": 0.87, "rev-vdW-DF2": 0.73, "RPBE": 0.59}, "first_layer's_binding_against_free_atoms_eV": {"r²SCAN+rVV10": 5.25, "PBEsol": 6.17, "rev-vdW-DF2": 5.68, "RPBE": 4.64}, "free_atom's_unpaired_electrons": {"r²SCAN+rVV10": 3.0, "PBEsol": 3.0, "rev-vdW-DF2": 3.0, "RPBE": 3.0}, "bulk_metal_cohesive_energy_eV": {"r²SCAN+rVV10": 5.79, "PBEsol": 6.68, "rev-vdW-DF2": 6.11, "RPBE": 4.99}, "in_r²SCAN+rVV10": {"surface_cell_ang": [[2.542, -1.695], [1.695, 2.542]], "bulk_metal": "fcc, with a = 3.788 Å", "principal_strains_of_the_layers_percent": {"against its own fcc (100)": [14.1, 14.1], "against bcc (100) at the same volume per atom": [1.6, 1.6]}, "clean_slab": {"work_function_eV": 4.52}, "with 1 layer": {"neighbours_beneath_from_the_first_layer_up": ["1 C at 1.91 Å, and straight above C at a depth of 1.91 Å"], "top_layer's_other_places_over_this_one_eV": {"2 C at 2.21 Å and 2 Ti at 2.44 Å": 0.74, "1 Ti at 2.26 Å, and straight above Ti at a depth of 2.26 Å": 1.94}, "bader_charges_from_the_first_layer_up_e": [-0.26], "Hirshfeld_moments_from_the_first_layer_up_muB": [0.0], "top_layer's_d_band_centre_within_-10_to_8_eV_of_the_Fermi_level_eV": -1.47, "work_function_eV": 3.53, "atoms_ang": ["Ti 0.000 0.000 2.000", "C 2.118 0.424 2.000", "C 0.000 0.000 4.160", "Ti 2.118 0.424 4.160", "Ti 0.000 0.000 6.306", "C 2.118 0.424 6.308", "Ti 2.118 0.424 8.431", "C 0.000 0.000 8.416", "Rh 0.000 0.000 10.324"]}, "with 2 layers": {"neighbours_beneath_from_the_first_layer_up": ["1 C at 1.99 Å, and straight above C at a depth of 1.99 Å", "4 Rh at 2.62 Å, and straight above Ti at a depth of 3.49 Å"], "bader_charges_from_the_first_layer_up_e": [-0.1, -0.05], "Hirshfeld_moments_from_the_first_layer_up_muB": [0.78, 1.49], "top_layer's_d_band_centre_within_-10_to_8_eV_of_the_Fermi_level_eV": -1.79, "work_function_eV": 4.6, "atoms_ang": ["Ti 0.000 0.000 2.000", "C 2.118 0.424 2.000", "C 0.000 0.000 4.160", "Ti 2.118 0.424 4.160", "Ti 0.000 0.000 6.302", "C 2.118 0.424 6.311", "Ti 2.118 0.424 8.426", "C 0.000 0.000 8.438", "Rh 0.000 0.000 10.426", "Rh 2.118 0.424 11.913"]}, "with 3 layers": {"neighbours_beneath_from_the_first_layer_up": ["1 C at 1.97 Å, and straight above C at a depth of 1.97 Å", "4 Rh at 2.62 Å, and straight above Ti at a depth of 3.47 Å", "4 Rh at 2.53 Å and 1 Rh at 2.81 Å, and straight above Rh at a depth of 2.80 Å"], "bader_charges_from_the_first_layer_up_e": [-0.11, 0.01, -0.06], "Hirshfeld_moments_from_the_first_layer_up_muB": [0.17, 0.13, 0.25], "top_layer's_d_band_centre_within_-10_to_8_eV_of_the_Fermi_level_eV": -1.71, "work_function_eV": 4.65, "atoms_ang": ["Ti 0.000 0.000 2.000", "C 2.118 0.424 2.000", "C 0.000 0.000 4.160", "Ti 2.118 0.424 4.160", "Ti 0.000 0.000 6.303", "C 2.118 0.424 6.315", "Ti 2.118 0.424 8.420", "C 0.000 0.000 8.435", "Rh 0.000 0.000 10.400", "Rh 2.118 0.424 11.889", "Rh 4.237 0.847 13.205"]}}, "run_times": ["r²SCAN+rVV10 relaxation of a clean slab (8 atoms): 42 s on 16 vCPUs (AMD EPYC).", "r²SCAN+rVV10 relaxation of whole layers, with the search for lower states, in the DFT code, 8 runs (9 to 11 atoms): 68 to 634 s each on 8 vCPUs (AMD EPYC).", "r²SCAN+rVV10 relaxation of whole layers from a shifted start, with no symmetry, in the DFT code, 7 runs (9 to 11 atoms): 31 to 182 s each on 8 vCPUs (AMD EPYC).", "PBEsol relaxation of a clean slab (8 atoms): 7 s on 16 vCPUs (AMD EPYC).", "PBEsol relaxation of whole layers, with the search for lower states, in the DFT code, 3 runs (9 to 11 atoms): 29 to 53 s each on 8 vCPUs (AMD EPYC).", "PBEsol relaxation of whole layers from a shifted start, with no symmetry, in the DFT code, 3 runs (9 to 11 atoms): 21 to 32 s each on 8 vCPUs (AMD EPYC).", "rev-vdW-DF2 relaxation of a clean slab (8 atoms): 9 s on 16 vCPUs (AMD EPYC).", "rev-vdW-DF2 relaxation of whole layers, with the search for lower states, in the DFT code, 3 runs (9 to 11 atoms): 34 to 65 s each on 8 vCPUs (AMD EPYC).", "rev-vdW-DF2 relaxation of whole layers from a shifted start, with no symmetry, in the DFT code, 3 runs (9 to 11 atoms): 23 to 82 s each on 8 vCPUs (AMD EPYC).", "RPBE relaxation of a clean slab (8 atoms): 9 s on 16 vCPUs (AMD EPYC).", "RPBE relaxation of whole layers, with the search for lower states, in the DFT code, 3 runs (9 to 11 atoms): 31 to 72 s each on 8 vCPUs (AMD EPYC).", "RPBE relaxation of whole layers from a shifted start, with no symmetry, in the DFT code, 3 runs (9 to 11 atoms): 25 to 64 s each on 8 vCPUs (AMD EPYC).", "r²SCAN+rVV10 single point of a clean slab, with the search for lower states, in the DFT code (8 atoms): 41 s on 16 vCPUs (AMD EPYC).", "r²SCAN+rVV10 states of a free atom in the DFT code (1 atoms): 35 s on 8 vCPUs (AMD EPYC).", "r²SCAN+rVV10 relaxation of a bulk metal in the DFT code (1 atoms): 9 s on 8 vCPUs (AMD EPYC).", "PBEsol single point of a clean slab, with the search for lower states, in the DFT code (8 atoms): 27 s on 16 vCPUs (AMD EPYC).", "PBEsol states of a free atom in the DFT code (1 atoms): 15 s on 8 vCPUs (AMD EPYC).", "PBEsol relaxation of a bulk metal in the DFT code (1 atoms): 8 s on 8 vCPUs (AMD EPYC).", "rev-vdW-DF2 single point of a clean slab, with the search for lower states, in the DFT code (8 atoms): 26 s on 16 vCPUs (AMD EPYC).", "rev-vdW-DF2 states of a free atom in the DFT code (1 atoms): 26 s on 8 vCPUs (AMD EPYC).", "rev-vdW-DF2 relaxation of a bulk metal in the DFT code (1 atoms): 8 s on 8 vCPUs (AMD EPYC).", "RPBE single point of a clean slab, with the search for lower states, in the DFT code (8 atoms): 24 s on 16 vCPUs (AMD EPYC).", "RPBE states of a free atom in the DFT code (1 atoms): 13 s on 8 vCPUs (AMD EPYC).", "RPBE relaxation of a bulk metal in the DFT code (1 atoms): 8 s on 8 vCPUs (AMD EPYC)."]}